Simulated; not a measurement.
{"formula": "Y2Ir7", "space_group": "R-3m", "property": "Bader charges", "method": {"name": "r²SCAN, with Bader's analysis of the density", "program": "our DFT code", "known_error": "In our tests on over 100 crystals, our DFT code's and VASP's mean charges of an element differed by 0.01 e in the median, and by about 0.3 e at most, in perchlorates, where our DFT code's match a calculation with all the electrons."}, "notes": ["Sites are numbered by element in the order of the structure's list, and are given only where an element's atoms differ by 0.05 e or more.", "A Bader charge is not an oxidation state: in a salt it's usually smaller, and in an alloy it also counts how the atoms share the space.", "Our own script averages the atoms' charges, and gives any maximum of the density on a bond between two like atoms of a non-metal or metalloid to those atoms.", "Electrons between the atoms, as in an electride, count as an atom's unless the density has a maximum there.", "The values leave out spin–orbit coupling."], "structure": {"cell": {"a": 5.265, "c": 39.181}, "sites": [["Y", "6c", 0, 0, 0.3529], ["Y", "6c", 0, 0, 0.4509], ["Ir", "3a", 0, 0, 0], ["Ir", "6c", 0, 0, 0.1108], ["Ir", "6c", 0, 0, 0.2224], ["Ir", "9d", 0.5, 0, 0.5], ["Ir", "18h", 0.1666, 0.8334, 0.7232]], "relaxed_in": "r²SCAN", "starting_structure": "a guess, made by putting other elements into another crystal's structure, and relaxing or resizing it with learned potentials"}, "values": {"mean_charges_e": {"Y": 1.83, "Ir": -0.52}, "charges_of_unlike_sites_e": {"Y1": 1.78, "Y2": 1.87, "Ir1": -0.82, "Ir2": -0.39, "Ir3": -0.44, "Ir4": -0.45, "Ir5": -0.58}, "mean_basin_volumes_Å3": {"Y": 14.1, "Ir": 18.4}}, "ground_state": {"method": "r²SCAN", "program": "our DFT code", "energy_above_hull_meV_per_atom": 36, "magnetic_order": "none"}, "run_times": {"this_property": ["Our DFT code, r²SCAN single point with Bader charges (18 atoms, 392 k-points): 48 s on 16 vCPUs (Intel Xeon)."]}}